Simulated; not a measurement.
{"formula": "BaMnGeS4", "space_group": "Fdd2", "property": "magnetic ground state among collinear orders", "method": {"name": "r²SCAN+rVV10", "program": "dft", "known_error": "On insulators without a U in our tests, it told rightly whether a magnet has a net moment or is an antiferromagnet in 124 of 135, missed measured ordered moments by 0.4 μB on average, and gave an order to 9 of 22 that really have none. Its competing phases and elements may have used any of our builds. Put on one zero, their energies agreed within 0.13 meV per atom in nine of ten, but about one magnetic run in fifty ended in another state."}, "notes": ["The moments are spins alone, and a site's is that within a sphere whose radius is about 0.4 of its atom's shortest bond.", "A label such as Mn1 counts that element's sites, in the structure's order.", "Without a U, the gap in r²SCAN+rVV10 of a compound with moments on an open d shell can be several times too narrow."], "caution": "Some of these results are doubtful; see the notes after them.", "values": {"magnetic_order": "antiferromagnetic", "kind_of_order_is_decided_in_this_method": true, "net_moment_μB_per_formula_unit": 0.0, "site_moments_μB": {"Mn1": [4.17, -4.17], "Mn2": [4.17, -4.17]}, "list_of_orders": [{"order": "the ground state's order (spins opposed in all of the Mn1–Mn2 pairs at 5.75 Å, none at 5.90 Å and all at 6.18 Å)", "energy_meV_per_magnetic_atom": -10.1}, {"order": "spins opposed in none of the Mn1–Mn2 pairs at 5.75 Å, all at 5.90 Å and all at 6.18 Å", "energy_meV_per_magnetic_atom": -9.4}, {"order": "spins opposed in none of the Mn1–Mn2 pairs at 5.75 Å, all at 5.90 Å and none at 6.18 Å", "energy_meV_per_magnetic_atom": -9.2}, {"order": "spins opposed in half of the Mn1–Mn2 pairs at 5.75 Å, half at 5.90 Å and half at 6.18 Å", "energy_meV_per_magnetic_atom": -9.2}, {"order": "parallel spins", "energy_meV_per_magnetic_atom": 0}]}, "structure": {"cell": {"a": 21.155, "b": 21.721, "c": 12.515}, "sites": [["Ba", "8a", 0, 0, 0], ["Ba", "8a", 0, 0, 0.4917], ["Ba", "16b", 0.0029, 0.2487, 0.9958], ["Mn", "16b", 0.0757, 0.3743, 0.2852], ["Mn", "16b", 0.1112, 0.3764, 0.7528], ["Ge", "16b", 0.0684, 0.1252, 0.2069], ["Ge", "16b", 0.1114, 0.1252, 0.7479], ["S", "16b", 0.0264, 0.3749, 0.6293], ["S", "16b", 0.0309, 0.1239, 0.8602], ["S", "16b", 0.049, 0.1265, 0.38], ["S", "16b", 0.0521, 0.3753, 0.0999], ["S", "16b", 0.1181, 0.0459, 0.6355], ["S", "16b", 0.1174, 0.2056, 0.6379], ["S", "16b", 0.1199, 0.0446, 0.1399], ["S", "16b", 0.1204, 0.2047, 0.1376]], "relaxed_in": "r²SCAN+rVV10", "starting_structure": "a guess, made by putting other elements into another crystal's structure, and relaxing or resizing it with learned potentials"}, "ground_state": {"method": "r²SCAN+rVV10", "program": "dft", "energy_above_hull_meV_per_atom": 0}, "notes_on_the_results": {"notes": ["By their coarse meshes of k-points, the list's energies can be several meV off.", "Spins are opposed in all of the Mn1–Mn2 pairs at 5.75 Å and in none at 5.90 Å. The spins form alternating (001) layers, 3.1 Å apart.", "This is the lowest state found from 46 collinear starts. The list's distances and energies, per Mn, are from rougher runs with fewer k-points, on the structure relaxed from parallel spins. With the full k-points, and relaxed only where that promised a gain, this state lies 10.3 meV per Mn below parallel spins. Relaxing this order promised next to no gain, so its structure is the one to which the parallel start relaxed. The list leaves out further states, from −8.3 up."]}}